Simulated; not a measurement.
{"series": "Selective deposition: Ta(NMe₂)₅ [pentakis(dimethylamido)tantalum] on a layer of each inhibitor on bare Cu(111)", "what_changes": "the inhibitor", "about": "These values are gathered from the members' own records, and the series may have further members that aren't given here. A pair of members is compared in the methods that have both. The methods disagree on it if two put it in opposite orders, each by more than any stated margin, and it's otherwise too close to tell if one is within that margin. Signs are counted likewise. A percentage is null where the mean size is within the margin. Agreement between methods doesn't show that they're right.", "quantities": [{"quantity": "the whole precursor's adsorption energy on the full layer, in eV", "methods_and_checks": ["Plane-wave PAW DFT on slabs in the DFT code. Learned potentials proposed the structures, r²SCAN+rVV10 converged them, and any other method is a single point on those. Energies have no zero-point terms. Each member has the fastest of its searched reactions, by transition-state theory at 250 °C and 10 Pa, so the sort can change along the series. A product can fall back until its by-product leaves, or until a further step uses it up, which is assumed to take a second. An H atom that splits off an arriving molecule on a metal is assumed not to return. The layer is one packing in a small periodic cell, on an ideal slab, and a missing molecule repeats in every cell. A real layer has a range of gaps, and boundaries and dirt, and can spread aside to make room. A co-reactant can also change it, as by hydrolysing a silane's remaining ligands. So these numbers don't say whether a real film grows. No barrier in a layer has been checked against a measurement. Forty cases on layers were searched again, from another seed and with twice the effort. In r²SCAN+rVV10, 76 bound states moved by 0.06 eV on average (5% of the binding), and three were lower by 0.2 to 0.9 eV. 126 reactions' tops moved by 0.15 eV (13% of their mean distance from the gas's level): 12 were lower by 0.2 to 1.3 eV, and 14 higher by 0.2 to 1.0. So the fastest rate at 250 °C moved over a hundredfold on 17 of 75 faces. Both searches share their potentials and their rules for sites, and can miss the same path. These are calculated steps on ideal slabs, and no forecast of whether or where a film grows, even where the methods agree. A rule that we built on such steps called 22 of 50 published cases of selective deposition rightly (44%), where always saying “no selectivity” gets 25."], "members": [{"member": "AcOH [acetic acid]", "r²SCAN+rVV10": -0.6, "rev-vdW-DF2": -0.5, "optB88-vdW": -0.78}, {"member": "Hacac [acetylacetone (enol)]", "r²SCAN+rVV10": -0.68, "rev-vdW-DF2": -0.57, "optB88-vdW": -0.88}]}, {"quantity": "the energy of the fastest reaction's top on the full layer, from the reactants, in eV"}, {"quantity": "the whole precursor's adsorption energy on the layer with one molecule missing, in eV", "methods_and_checks": ["Plane-wave PAW DFT on slabs in the DFT code. Learned potentials proposed the structures, r²SCAN+rVV10 converged them, and any other method is a single point on those. Energies have no zero-point terms. Each member has the fastest of its searched reactions, by transition-state theory at 250 °C and 10 Pa, so the sort can change along the series. A product can fall back until its by-product leaves, or until a further step uses it up, which is assumed to take a second. An H atom that splits off an arriving molecule on a metal is assumed not to return. The layer is one packing in a small periodic cell, on an ideal slab, and a missing molecule repeats in every cell. A real layer has a range of gaps, and boundaries and dirt, and can spread aside to make room. A co-reactant can also change it, as by hydrolysing a silane's remaining ligands. So these numbers don't say whether a real film grows. No barrier in a layer has been checked against a measurement. Forty cases on layers were searched again, from another seed and with twice the effort. In r²SCAN+rVV10, 76 bound states moved by 0.06 eV on average (5% of the binding), and three were lower by 0.2 to 0.9 eV. 126 reactions' tops moved by 0.15 eV (13% of their mean distance from the gas's level): 12 were lower by 0.2 to 1.3 eV, and 14 higher by 0.2 to 1.0. So the fastest rate at 250 °C moved over a hundredfold on 17 of 75 faces. Both searches share their potentials and their rules for sites, and can miss the same path. These are calculated steps on ideal slabs, and no forecast of whether or where a film grows, even where the methods agree. A rule that we built on such steps called 22 of 50 published cases of selective deposition rightly (44%), where always saying “no selectivity” gets 25."], "members": [{"member": "AcOH [acetic acid]", "r²SCAN+rVV10": -0.86, "rev-vdW-DF2": -0.65, "optB88-vdW": -1.04}, {"member": "Hacac [acetylacetone (enol)]", "r²SCAN+rVV10": -1.05, "rev-vdW-DF2": -0.81, "optB88-vdW": -1.2}]}, {"quantity": "the energy of the fastest reaction's top on the layer with one molecule missing, from the reactants, in eV"}]}